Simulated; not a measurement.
{"material": "amorphous Si₅₁Al₄₉ oxynitride with 34% N", "family": "silicate, aluminate and oxynitride glasses", "design": {"Al": 49, "Mg": 0, "Sr": 0, "La": 0, "Y": 0, "Sc": 0, "Ta": 0, "Ti": 0, "nitrogen": 34}, "nominal_atomic_percent": {"Si": 20.4, "Al": 19.6, "O": 39.6, "N": 20.4}, "method": "One small cell of this glass, which a learned potential quenched from the melt. r²SCAN in the DFT code relaxed the atoms without spin, in a cell whose volume the potential had set, and HSE06 was run on the result. A gap lies between a cell's highest filled and lowest empty levels at Γ, so tail and defect states count. The formation energy is from the elements' crystals and O₂ and N₂ molecules, with no correction. The quench is many orders of magnitude faster than any real melt's, and the glass has no hydrogen or pores, so a deposited film may be denser or lighter. This composition may crystallise, unmix or lose nitrogen when it is really melted.", "check_against_measurements": "None of these values has been checked against measurements.", "atoms_in_the_cell": {"Al": 16, "N": 16, "O": 32, "Si": 16}, "shows_crystalline_order": false, "formation_energy_ev_per_atom": -2.322, "r2scan_gap_ev": 3.695, "hse06_gap_ev": 4.617, "relaxation": {"converged": true, "steps": 6, "energy_change_ev": -0.076, "largest_force_left_ev_per_angstrom": 0.02}, "structure_from_the_learned_potential": {"cubic_cell_side_angstrom": 9.853, "positions_angstrom": {"Al": [[2.487, 2.652, 7.023], [5.45, 3.121, 5.524], [0.53, 9.017, 3.648], [8.523, 6.85, 2.644], [3.454, 1.945, 4.172], [5.798, 0.008, 4.769], [0.618, 2.018, 4.289], [3.89, 4.917, 3.605], [6.363, 1.307, 0.022], [8.276, 8.333, 5.511], [4.218, 1.006, 1.367], [9.373, 7.81, 8.471], [0.318, 2.256, 8.506], [6.925, 6.512, 0.252], [0.416, 0.258, 6.738], [4.686, 8.516, 9.166]], "N": [[1.293, 3.659, 7.955], [9.488, 3.551, 4.581], [0.293, 9.209, 9.444], [5.404, 9.612, 0.625], [2.874, 8.409, 9.004], [7.061, 7.077, 5.797], [9.048, 1.436, 7.371], [2.082, 5.051, 3.444], [0.65, 6.406, 8.466], [1.852, 0.959, 7.693], [5.446, 2.39, 1.183], [2.093, 2.768, 5.213], [2.431, 6.335, 0.847], [0.042, 1.955, 0.441], [2.607, 1.096, 0.511], [7.607, 7.761, 1.35]], "O": [[4.195, 3.585, 6.862], [1.644, 1.976, 2.858], [9.447, 8.521, 6.815], [4.554, 5.085, 1.912], [0.364, 0.405, 4.935], [9.11, 7.88, 4.023], [6.777, 4.812, 0.557], [9.796, 9.785, 2.259], [7.761, 0.494, 0.829], [7.675, 7.056, 8.52], [4.867, 1.426, 5.306], [7.257, 9.839, 5.854], [5.109, 6.919, 0.156], [8.77, 4.646, 7.009], [6.415, 1.34, 8.159], [4.569, 8.655, 4.86], [7.187, 2.511, 5.995], [5.751, 5.584, 7.573], [9.807, 5.879, 1.98], [1.172, 5.433, 5.951], [1.719, 3.852, 1.108], [4.804, 5.944, 4.627], [5.572, 8.31, 7.714], [6.762, 4.485, 5.241], [6.585, 9.646, 3.189], [7.191, 5.992, 3.308], [4.209, 7.705, 2.432], [4.529, 3.351, 3.961], [3.204, 5.936, 8.01], [4.453, 4.133, 9.368], [2.094, 8.406, 3.797], [3.789, 0.481, 3.068]], "Si": [[5.41, 4.006, 0.828], [8.247, 3.826, 5.7], [1.254, 4.339, 4.758], [1.441, 5.288, 1.849], [2.212, 6.796, 9.025], [6.773, 9.169, 1.652], [6.454, 7.038, 7.342], [4.011, 6.567, 1.326], [1.521, 2.249, 1.222], [1.967, 9.843, 9.153], [9.428, 0.358, 0.766], [7.487, 1.217, 6.983], [3.63, 8.697, 3.588], [4.368, 4.848, 7.949], [0.527, 5.047, 7.433], [6.397, 6.015, 4.672]]}}, "structure_relaxed_by_dft": {"cubic_cell_side_angstrom": 9.853, "positions_angstrom": {"Al": [[2.48, 2.646, 7.031], [5.452, 3.124, 5.523], [0.532, 9.021, 3.631], [8.539, 6.826, 2.638], [3.449, 1.952, 4.157], [5.782, 0.0, 4.768], [0.618, 2.023, 4.302], [3.893, 4.928, 3.609], [6.357, 1.296, 0.036], [8.292, 8.332, 5.502], [4.195, 0.986, 1.358], [9.381, 7.814, 8.482], [0.321, 2.259, 8.512], [6.926, 6.491, 0.246], [0.419, 0.257, 6.745], [4.676, 8.513, 9.152]], "N": [[1.298, 3.658, 7.96], [9.501, 3.566, 4.603], [0.277, 9.219, 9.44], [5.392, 9.605, 0.619], [2.867, 8.416, 8.996], [7.063, 7.082, 5.795], [9.053, 1.427, 7.375], [2.087, 5.033, 3.434], [0.654, 6.405, 8.469], [1.837, 0.968, 7.713], [5.424, 2.385, 1.176], [2.102, 2.763, 5.219], [2.452, 6.328, 0.838], [0.02, 1.97, 0.446], [2.582, 1.089, 0.525], [7.6, 7.732, 1.354]], "O": [[4.204, 3.605, 6.868], [1.648, 2.001, 2.863], [9.459, 8.509, 6.81], [4.593, 5.107, 1.928], [0.368, 0.4, 4.931], [9.108, 7.882, 4.008], [6.788, 4.787, 0.528], [9.805, 9.805, 2.254], [7.747, 0.475, 0.832], [7.673, 7.072, 8.525], [4.865, 1.429, 5.305], [7.248, 9.838, 5.855], [5.109, 6.919, 0.14], [8.785, 4.653, 7.015], [6.42, 1.32, 8.174], [4.535, 8.667, 4.88], [7.179, 2.52, 6.02], [5.769, 5.587, 7.595], [9.821, 5.876, 1.95], [1.181, 5.434, 5.95], [1.718, 3.851, 1.084], [4.807, 5.952, 4.63], [5.562, 8.309, 7.703], [6.755, 4.488, 5.245], [6.573, 9.612, 3.195], [7.204, 5.984, 3.315], [4.232, 7.703, 2.447], [4.522, 3.36, 3.965], [3.213, 5.968, 7.983], [4.427, 4.165, 9.379], [2.089, 8.378, 3.756], [3.791, 0.481, 3.07]], "Si": [[5.408, 4.004, 0.812], [8.248, 3.833, 5.717], [1.266, 4.344, 4.764], [1.455, 5.277, 1.835], [2.22, 6.802, 9.019], [6.762, 9.141, 1.655], [6.455, 7.043, 7.343], [4.031, 6.573, 1.324], [1.499, 2.252, 1.224], [1.948, 9.841, 9.162], [9.417, 0.371, 0.762], [7.493, 1.212, 6.993], [3.623, 8.694, 3.59], [4.367, 4.868, 7.951], [0.546, 5.047, 7.431], [6.406, 6.018, 4.671]]}}, "run_times": ["a learned potential's quench at 7 K/ps in LAMMPS, 4 melts to a run, 4 runs (400 atoms): 4,564 to 4,688 s each on 4 vCPUs (AMD EPYC).", "a learned potential's quench of 6 small cells in LAMMPS (80 atoms): 306 s on 4 vCPUs (AMD EPYC).", "r²SCAN relaxation, 6 runs (80 atoms): 15 to 77 s each on 16 vCPUs (AMD EPYC, Intel Xeon).", "r²SCAN single point, 6 runs (80 atoms): 5 to 12 s each on 16 vCPUs (AMD EPYC, Intel Xeon).", "HSE06 single point, 6 runs (80 atoms): 11 to 23 s each on 16 vCPUs (AMD EPYC, Intel Xeon)."]}